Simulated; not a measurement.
{"property": "energy of slip along a plane", "host": "BeSe", "host_structure": "zinc-blende", "slip": "slip by 1/2[1 -1 0] on (1 1 1), in the shuffle set", "series": ["The slip by 1/2[1 -1 0] on (1 1 1), in the shuffle set in zinc-blende crystals", "Slip in zinc-blende BeSe"], "definition": "It's the generalised stacking-fault energy: the excess over the perfect crystal, for each unit of area, as the crystal above a plane slips on that below. Its highest value is the unstable fault energy, and isn't a dislocation's Peierls barrier. On the straight path the atoms and the cell relax only along the normal. Its second half mirrors its first. On the free path they also relax sideways, at right angles to the vector. No atom relaxes along the vector, and the plane keeps its smallest cell, so a lower route may exist.", "method": "r²SCAN, with plane waves and PAW, in a leaning periodic cell of 14 atoms with no vacuum, and one slip plane in its 21 Å. The learned potential PET-MAD mapped 143 shifts, up to 1.3 Å to either side of the straight path. Its lowest route gave the free path's starts. The plane waves faded out smoothly about a cutoff of 450 eV, with Gaussian smearing of 0.05 eV, and energies are taken to zero width. It was relaxed on 7×7×1 k-points, and its energy is on 13×13×1. The DFT code's search for lower electronic states ran on each final structure, and included magnetic ones. HSE06, PBEsol and LDA repeated the highest points as single points on r²SCAN's structures, at 300, 300 and 300 eV. The structures were scaled by 0.993 for PBEsol and 0.984 for LDA, which brings the pure host to that functional's own volume. HSE06 took the coarser mesh, and its energies add r²SCAN's change from that to the finer one. There is no spin–orbit coupling, and no vibration or temperature. Neighbours are listed out to 2.73 Å, or to 1.22 times the nearest one's distance if that is more.", "known_errors": "The energy of slip hasn't been checked against measurements. Cells half as long again moved six curves' tops by 0.3% on average. A search on a wider grid, with about four times the points, found no lower unbroken path for any of 20 curves drawn at random.", "geometry_r2SCAN": {"vector_in_the_printed_cells_ang": [1.825, -3.162, 0.0], "its_length_ang": 3.651, "gap_between_the_atomic_planes_ang": 2.236}, "straight_path": {"highest_energy_mJ_per_m2": {"r2SCAN": 1443, "HSE06": 1470, "PBEsol": 1351, "LDA": 1409}, "agreement": "The methods agree on the sign. They span 119, or 8% of their mean size.", "its_share_of_the_vector": 0.5, "steepest_slope_r2SCAN_GPa": 13.07, "curve_r2SCAN": {"share_of_the_vector": [0.071, 0.143, 0.214, 0.286, 0.357, 0.429, 0.5], "energy_mJ_per_m2": [52.0, 209, 464, 788, 1116, 1356, 1443], "restoring_stress_GPa": [4.04, 7.98, 11.37, 13.06, 11.48, 6.52, 0.0], "expansion_along_the_normal_ang": [0.0, 0.02, 0.04, 0.08, 0.14, 0.22, 0.25], "gap_on_the_mesh_eV": [3.16, 3.06, 2.93, 2.78, 2.58, 2.38, 2.41], "shortest_distance_across_the_plane_ang": ["Be–Se 2.25", "Be–Se 2.28", "Be–Se 2.35", "Be–Se 2.46", "Be–Se 2.64", "Be–Se 2.84", "Be–Se 3.03"]}, "at_the_highest_point_r2SCAN": {"on_the_coarser_mesh_mJ_per_m2": 1448, "nearest_inequivalent_atoms": [{"element": "Be", "height_ang": -4.21, "neighbours_ang": "3 Se at 2.230, 1 Se at 2.262", "bader_charge_e": 1.64}, {"element": "Se", "height_ang": -1.95, "neighbours_ang": "3 Be at 2.235, 1 Be at 2.262", "bader_charge_e": -1.7}, {"element": "Be", "height_ang": -1.21, "neighbours_ang": "3 Se at 2.235", "bader_charge_e": 1.64}, {"element": "Se", "height_ang": 1.21, "neighbours_ang": "3 Be at 2.246", "bader_charge_e": -1.57}, {"element": "Be", "height_ang": 1.98, "neighbours_ang": "4 Se at 2.246", "bader_charge_e": 1.64}, {"element": "Se", "height_ang": 4.23, "neighbours_ang": "3 Be at 2.231, 1 Be at 2.247", "bader_charge_e": -1.64}], "cell_ang": [[3.651, 0.0, 0.0], [1.825, 3.162, 0.0], [-0.913, -0.527, 21.112]], "atoms_ang": ["Se 0.000 0.000 0.989", "Be 1.825 1.054 1.720", "Se 1.825 1.054 3.974", "Be 3.651 2.108 4.703", "Se 3.651 2.108 6.965", "Be 0.000 0.000 7.709", "Se 2.738 1.581 10.122", "Be 4.563 2.635 10.899", "Se 4.563 2.635 13.146", "Be 0.913 0.527 13.876", "Se 0.913 0.527 16.131", "Be 2.738 1.581 16.862", "Se 2.738 1.581 19.116", "Be 4.563 2.635 19.847"]}}, "free_path": {"highest_energy_mJ_per_m2": {"r2SCAN": 1311, "HSE06": 1342, "PBEsol": 1213, "LDA": 1264}, "agreement": "The methods agree on the sign. They span 129, or 10% of their mean size.", "its_share_of_the_vector": 0.5, "curve_r2SCAN": {"share_of_the_vector": [0.071, 0.143, 0.214, 0.286, 0.357, 0.429, 0.5, 0.571, 0.643, 0.714, 0.786, 0.857, 0.929], "energy_mJ_per_m2": [51.9, 207, 450, 750, 1041, 1243, 1311, 1243, 1041, 750, 450, 207, 51.9], "restoring_stress_GPa": [4.01, 7.77, 10.72, 11.84, 9.94, 5.26, 0.0, -5.26, -9.94, -11.84, -10.73, -7.77, -4.01], "expansion_along_the_normal_ang": [0.0, 0.01, 0.02, 0.05, 0.08, 0.12, 0.14, 0.12, 0.08, 0.05, 0.02, 0.01, 0.0], "move_to_the_side_ang": [-0.01, -0.08, -0.15, -0.25, -0.39, -0.52, -0.59, -0.52, -0.39, -0.25, -0.15, -0.08, -0.01], "gap_on_the_mesh_eV": [3.16, 3.05, 2.92, 2.77, 2.61, 2.54, 2.65, 2.54, 2.61, 2.77, 2.92, 3.05, 3.16], "shortest_distance_across_the_plane_ang": ["Be–Se 2.25", "Be–Se 2.28", "Be–Se 2.34", "Be–Se 2.45", "Be–Se 2.61", "Be–Se 2.81", "Be–Se 3.00", "Be–Se 2.81", "Be–Se 2.61", "Be–Se 2.45", "Be–Se 2.34", "Be–Se 2.28", "Be–Se 2.25"]}, "at_the_highest_point_r2SCAN": {"on_the_coarser_mesh_mJ_per_m2": 1316, "nearest_inequivalent_atoms": [{"element": "Be", "height_ang": -4.14, "neighbours_ang": "3 Se at 2.231, 1 Se at 2.258", "bader_charge_e": 1.64}, {"element": "Se", "height_ang": -1.89, "neighbours_ang": "1 Be at 2.196, 2 Be at 2.246, 1 Be at 2.258", "bader_charge_e": -1.71}, {"element": "Be", "height_ang": -1.16, "neighbours_ang": "1 Se at 2.196, 2 Se at 2.246", "bader_charge_e": 1.64}, {"element": "Se", "height_ang": 1.16, "neighbours_ang": "1 Be at 2.230, 2 Be at 2.262", "bader_charge_e": -1.57}, {"element": "Be", "height_ang": 1.95, "neighbours_ang": "1 Se at 2.230, 1 Se at 2.242, 2 Se at 2.262", "bader_charge_e": 1.64}, {"element": "Se", "height_ang": 4.19, "neighbours_ang": "3 Be at 2.231, 1 Be at 2.242", "bader_charge_e": -1.64}], "cell_ang": [[3.651, 0.0, 0.0], [1.825, 3.162, 0.0], [-1.428, -0.824, 21.005]], "atoms_ang": ["Se 0.050 0.029 1.047", "Be 1.876 1.083 1.780", "Se 1.879 1.085 4.032", "Be 3.706 2.139 4.764", "Se 3.660 2.113 7.021", "Be -0.021 -0.012 7.748", "Se 2.269 1.310 10.066", "Be 4.074 2.352 10.857", "Se 4.094 2.364 13.099", "Be 0.443 0.256 13.831", "Se 0.443 0.256 16.083", "Be 2.269 1.310 16.816", "Se 2.271 1.311 19.068", "Be 4.097 2.365 19.801"]}}, "perfect_crystal_r2SCAN": {"space_group": "F-43m (216)", "unstrained_cell_to_which_the_indices_refer": {"a_ang": 5.163, "b_ang": 5.163, "c_ang": 5.163, "alpha": 90.0, "beta": 90.0, "gamma": 90.0}, "bulk_modulus_at_fixed_shape_and_sites_GPa": 80, "unstrained_gap_eV": 3.13, "atoms": [{"element": "Se", "neighbours_ang": "4 Be at 2.236", "bader_charge_e": -1.64}, {"element": "Be", "neighbours_ang": "4 Se at 2.236", "bader_charge_e": 1.64}]}, "run_times": ["r²SCAN relaxation of the perfect crystal, in the DFT code (2 atoms): 7 s on 8 vCPUs (AMD EPYC).", "a search of paths of slip on the learned potential PET-MAD (8 atoms): 29 s on 16 vCPUs (Intel Xeon).", "r²SCAN single points of the perfect crystal, in the DFT code (14 atoms): 33 s on 8 vCPUs (Intel Xeon).", "r²SCAN relaxations and single points along a slip, in the DFT code, 3 runs (14 atoms): 58 to 612 s each on 16 vCPUs (AMD EPYC 9755, Intel Xeon, Intel Xeon 6975P-C).", "HSE06 single points on r²SCAN's structures, in the DFT code (14 atoms): 125 s on 16 vCPUs (AMD EPYC 9755).", "PBEsol search for the perfect crystal's volume, in the DFT code (2 atoms): 4 s on 8 vCPUs (AMD EPYC).", "PBEsol single points on r²SCAN's structures, in the DFT code (14 atoms): 23 s on 16 vCPUs (AMD EPYC 9755).", "LDA search for the perfect crystal's volume, in the DFT code (2 atoms): 4 s on 8 vCPUs (AMD EPYC).", "LDA single points on r²SCAN's structures, in the DFT code (14 atoms): 40 s on 16 vCPUs (AMD EPYC 9755)."]}